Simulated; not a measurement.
{"reaction": "InF3 + Al(N(CH3)2)3 → In(N(CH3)2)F2 + Al(N(CH3)2)2F", "what": "Exchange of ligands in the gas: F on In changes places with N(CH3)2 on the Al of Al(N(CH3)2)3.", "about": "One reaction of two uncharged molecules in the gas. The first is a precursor for atomic layer or chemical vapour deposition, a fragment of one or the product of its earlier exchanges, and the other a co-reactant, etchant, by-product or radical that it may meet. Such reactions run where doses overlap, and are only analogues of those on a surface. The reaction was listed by rule, so the same pair may react faster in another way, and its molecules may never have been made. Each is taken as a monomer, though some, such as BH3 and many of Al's, dimerise. Formulas show which atoms are joined, and no multiple bonds.", "method": {"program": "PySCF 2.15.1, in Gaussian basis sets with density fitting. Elements beyond Kr have scalar-relativistic core potentials, and lighter ones no relativity.", "search": "The learned potential OrbMol-v2 searched each molecule's shapes, conformers and spins. It sought the path from random guesses with the bonds half made, and by drawing the free molecules together, and followed each saddle down on both sides. Isomers of one complex are taken to interconvert freely.", "structures": "The lowest few forms of each molecule and the lowest path's saddles were relaxed in ωB97X-D3(BJ), in def2-TZVP with def2-SVP on C and H. So were that path's intermediates, and the reactants' complex and the deepest one where the potential binds them by over 34 kJ/mol, in one whole spin. That functional also gave the harmonic vibrations (by finite differences), the dipoles, the Mayer bond orders and the Hirshfeld charges, whose free atoms are spherical, spin-restricted Hartree–Fock ones.", "energies": "Single points on those structures in def2-TZVPD, with no counterpoise correction. ωB97M-V is the main method, and each molecule has the spin that is lowest in it. Open shells are unrestricted, and so is a singlet saddle, pair's complex or molecule with a partly filled d shell, where ωB97X-D3(BJ) finds that lower. Those states were tested for stability only in that functional, from which the others start. The d⁰ molecules of Cr, Ru and Os were tested too, unless a doubt says otherwise, but are taken as open shells only where all four functionals prefer that by 8 kJ/mol or more, since exact exchange favours it. Other singlet molecules are restricted and untested. r²SCAN has no exact exchange, and usually puts barriers too low. Spin–orbit coupling is left out, but for the levels of free O, OH and halogen atoms, which are from separate first-order PBE0 runs in our DFT code.", "thermal_terms": "Ideal gases at 1 bar, of rigid rotors with unscaled harmonic vibrations, each in one conformer. The entropy of modes under about 100 cm⁻¹ is damped by Grimme's formula. All the methods share these terms.", "rates": "Transition-state theory from the free reactants over each saddle, with Eckart's tunnelling. That is in series with their meeting, as hard spheres 5 Å across, and with the products' parting, by detailed balance with such a meeting (or for a single product, with its falling apart at kT/h). They're forward rates, in the limit of high pressure, with any complex in a steady state. An error of 10 kJ/mol changes one eightfold at 300 °C. The shared entropies' error can be tenfold too, and isn't in the spread."}, "known_errors": ["Against measurements on small molecules, ωB97M-V missed three of our five marks. Its reaction enthalpies are off by 7 kJ/mol on average (8%) in 27 cases with no transition metal, which passed, and by 20 (24%) in 14 with one, which missed. Its 16 rates of abstraction are off threefold on average, which passed. Its 12 other rates are off twentyfold, and their changes between like cases by 106%, which missed. The worst are its only two of transition metals: Ti(NMe2)4 with NH3 is ten million times too slow, for no known reason, and Fe(CO)4 with H2, which changes spin, 20,000 times too fast. Its 20 activation energies are off by 7 kJ/mol (42%), which missed. In that order CCSD(T), which lacks that Ti case, is off by 6%, 16%, elevenfold, eightfold and 21%. Four more cases have no calculated rate. Nearly all the rates are of silanes and germanes, and none is of Mo, W, Ru, Rh or Ir, nor of an exchange between centres, a silylation, an addition to an oxo or a transfer of O.", "In 47 random cases with a rate, most of them small, a separate search from other random starts gave one over ten times higher in 1 (2%), by 300,000 times, and over ten times lower in 2.", "DFT refines only the potential's lowest saddle for a stage, unless that fails. "], "molecules": {"InF3": {"spin": "singlet", "reacting_bonds": ["In–F 1.92 Å, order 0.91"], "charges_e": ["In +0.99"], "dipole_D": 0.01, "symmetry_number": 6}, "Al(N(CH3)2)3": {"spin": "singlet", "reacting_bonds": ["Al–N 1.78 Å, order 1.11"], "charges_e": ["Al +0.58"], "dipole_D": 0.0, "symmetry_number": 6}, "In(N(CH3)2)F2": {"spin": "singlet", "reacting_bonds": ["In–N 1.97 Å, order 1.12"], "charges_e": ["In +0.83"], "dipole_D": 3.84, "symmetry_number": 2}, "Al(N(CH3)2)2F": {"spin": "singlet", "reacting_bonds": ["Al–F 1.66 Å, order 1.05"], "charges_e": ["Al +0.64"], "dipole_D": 2.02, "symmetry_number": 2}}, "reaction_enthalpy_at_298_K_kJ_mol": {"ωB97M-V": -74.0, "PW6B95-D3(BJ)": -74.9, "PBE0-D3(BJ)": -74.9, "r²SCAN-D4": -73.6, "range": "1.3 kJ/mol, 2% of their mean size", "signs": "agree"}, "of_which_zero_point_kJ_mol": 0.2, "reaction_entropy_at_298_K_J_mol_K": 30.7, "ωB97M-V_reaction_free_energy_at_1_bar_kJ_mol": {"100 °C": -85.0, "200 °C": -87.4, "300 °C": -89.6, "400 °C": -91.8}, "paths": [{"whole_spin": "singlet", "tries": 88, "path": "The lowest found. A lower one may exist.", "stages": [{"no_barrier": "On the potential the free reactants can fall together into the products' complex with no barrier. ωB97X-D3(BJ) single points at 22 places on that approach, from +3 to -375 kJ/mol over those molecules in their lowest spins, show none over 4 kJ/mol, though one between two of them wouldn't show, and that functional and basis tend to bind more than ωB97M-V does."}], "lowest_complexes_found": [{"what": "the products' complex", "enthalpy_over_the_free_reactants_at_298_K_kJ_mol": {"ωB97M-V": -327.2, "PW6B95-D3(BJ)": -321.0, "PBE0-D3(BJ)": -323.3, "r²SCAN-D4": -325.2, "range": "6.2 kJ/mol, 2% of their mean size", "signs": "agree"}, "entropy_at_298_K_J_mol_K": -186.4, "parting": ["In–F 4.17 Å, order 0.00", "Al–N 1.95 Å, order 0.68"], "forming": ["In–N 2.16 Å, order 0.54", "Al–F 1.68 Å, order 1.11"], "other_bonds_between_the_two": ["In–N 2.16 Å, order 0.54"], "charge_on_the_first_reactants_atoms_e": -0.33}]}], "rates": {"no_saddle": "The methods enter only by the reaction's free energy, so their agreement says nothing of the rate's error.", "°C": [100, 200, 300, 400], "log10_rate_constant_cm3_per_molecule_and_s": {"hard spheres": [-9.6, -9.6, -9.5, -9.5]}, "ωB97M-V_log10_chance_per_collision": [0.0, 0.0, 0.0, 0.0], "ωB97M-V_limited_at_300_°C_by": "the reactants' meeting, so this is only a ceiling, and the need to line up can make the real rate far lower"}, "doubts": ["Some of these results are doubtful; see the notes after them."], "notes_on_the_results": {"doubts": ["At 100 °C and 1 bar a complex's free energy in ωB97M-V is 172 kJ/mol under both the free reactants' and the products'. So once collisions have cooled it the pair can be held there, and the products may come far more slowly than this rate, which counts only free reactants."]}, "run_times": ["search over shapes, conformers and spins, with the learned potential OrbMol-v2, 3 runs (4 to 20 atoms): 21 to 49 s each on 4 vCPUs (AMD EPYC, Intel Xeon).", "ωB97X-D3(BJ) relaxations and vibrations, and single points in four functionals, in PySCF (4 atoms): 51 s on 4 vCPUs (AMD EPYC).", "search over shapes, conformers and spins, with the learned potential OrbMol-v2 (28 atoms): 123 s on 16 vCPUs (AMD EPYC).", "ωB97X-D3(BJ) relaxations and vibrations, and single points in four functionals, in PySCF (28 atoms): 1,302 s on 16 vCPUs (AMD EPYC).", "ωB97X-D3(BJ) relaxations and vibrations, and single points in four functionals, in PySCF, 2 runs (12 to 20 atoms): 408 to 693 s each on 8 vCPUs (AMD EPYC, Intel Xeon).", "search for a reaction's path, with the learned potential OrbMol-v2 (32 atoms): 1,335 s on 16 vCPUs (AMD EPYC).", "ωB97X-D3(BJ) single points along a path, in PySCF (32 atoms): 1,311 s on 32 vCPUs (AMD EPYC).", "ωB97X-D3(BJ) relaxation of a complex, its vibrations, and single points in four functionals, in PySCF (32 atoms): 4,787 s on 32 vCPUs (Intel Xeon)."]}